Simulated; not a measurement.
{"formula": "Pt2TiAl", "space_group": "Pmmn", "property": "Bader charges", "method": {"name": "r²SCAN, with Bader's analysis of the density", "program": "our DFT code", "known_error": "In our tests on over 100 crystals, our DFT code's and VASP's mean charges of an element differed by 0.01 e in the median, and by about 0.3 e at most, in perchlorates, where our DFT code's match a calculation with all the electrons."}, "notes": ["A Bader charge is not an oxidation state: in a salt it's usually smaller, and in an alloy it also counts how the atoms share the space.", "Our own script averages the atoms' charges, and gives any maximum of the density on a bond between two like atoms of a non-metal or metalloid to those atoms.", "Electrons between the atoms, as in an electride, count as an atom's unless the density has a maximum there.", "The values leave out spin–orbit coupling."], "caution": "The crystal's structure or ground state is in some doubt; see the notes after the results.", "values": {"mean_charges_e": {"Pt": -1.73, "Ti": 1.57, "Al": 1.89}, "mean_basin_volumes_Å3": {"Pt": 22.2, "Ti": 9.1, "Al": 6.3}}, "structure": {"origin_choice": 2, "cell": {"a": 4.578, "b": 5.56, "c": 4.706}, "sites": [["Pt", "4e", 0.25, 0.5006, 0.1971], ["Ti", "2a", 0.25, 0.25, 0.6931], ["Al", "2b", 0.25, 0.75, 0.711]], "relaxed_in": "r²SCAN", "starting_structure": "a guess, made by putting other elements into another crystal's structure, and relaxing or resizing it with learned potentials"}, "ground_state": {"method": "r²SCAN", "program": "our DFT code", "energy_above_hull_meV_per_atom": 4, "magnetic_order": "none"}, "notes_on_the_results": {"notes": ["The remaining notes are on the crystal's structure and ground state.", "Learned potentials relaxed some other structures of this formula and put them higher, and DFT didn't calculate them, so one may still be lower."]}, "run_times": {"this_property": ["Our DFT code, r²SCAN single point with Bader charges (8 atoms, 756 k-points): 31 s on 4 vCPUs (AMD EPYC)."]}}